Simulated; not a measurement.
{"series": "Guests on sites of Si at the I3 (T2) stacking fault on (0 0 0 1) in hexagonal-diamond Si", "what_changes": "the guest", "about": "These values are gathered from the members' own records, and the series may have further members that aren't given here. A pair of members is compared in the methods that have both. The methods disagree on it if two put it in opposite orders, each by more than any stated margin, and it's otherwise too close to tell if one is within that margin. Signs are counted likewise. A percentage is null where the mean size is within the margin. Agreement between methods doesn't show that they're right.", "quantities": [{"quantity": "the segregation energy on the site nearest the fault's middle, in eV", "methods_and_checks": ["Each energy is against a site far from the fault, and is negative where the fault binds the guest. r²SCAN relaxed a member in VASP 6.6.1, with plane waves and PAW, and any other functional is a single point on that structure, scaled to its own volume but for HSE06, which had one k-point and adds r²SCAN's change from that to its mesh. No segregation energy has been checked against a measurement. Any checks and tests that are quoted were made in another program, our DFT code, on like cells. On 33 cases in semiconductors, the two programs' segregation energies differed on average by 0.005 eV (2%) in r²SCAN and 0.004 (2%) in HSE06, and at most by 0.04 of 1.5 eV."], "members": [{"member": "B on a site of Si, at a charge of −1", "r2SCAN": -0.016, "HSE06": -0.012, "PBEsol": -0.014}, {"member": "C on a site of Si, neutral", "r2SCAN": -0.021, "HSE06": -0.017, "PBEsol": -0.018}, {"member": "N on a site of Si, at a charge of +1", "r2SCAN": -0.03, "HSE06": -0.026, "PBEsol": -0.029}, {"member": "O on a site of Si, neutral", "r2SCAN": 0.044, "HSE06": 0.02, "PBEsol": 0.036}, {"member": "Al on a site of Si, at a charge of −1", "r2SCAN": 0.024, "HSE06": 0.022, "PBEsol": 0.023}, {"member": "S on a site of Si, neutral", "r2SCAN": 0.107, "HSE06": 0.118, "PBEsol": 0.09}, {"member": "Sc on a site of Si, at a charge of −1", "note": "The lowest form found isn't the same at every site, so a lower one may have been missed at some. Every method takes the structures that r²SCAN prefers. At one or more sites, HSE06 probably prefers another form, so from its own lowest structures its energies would differ.", "r2SCAN": 0.125, "HSE06": 0.11, "PBEsol": 0.12}, {"member": "Ti on a site of Si, neutral", "r2SCAN": 0.087, "HSE06": 0.074, "PBEsol": 0.087}, {"member": "Ga on a site of Si, at a charge of −1", "r2SCAN": 0.007, "HSE06": 0.009, "PBEsol": 0.006}, {"member": "Ge on a site of Si, neutral", "r2SCAN": -0.005, "HSE06": -0.004, "PBEsol": -0.006}, {"member": "As on a site of Si, at a charge of +1", "r2SCAN": -0.021, "HSE06": -0.021, "PBEsol": -0.023}, {"member": "Se on a site of Si, neutral", "r2SCAN": 0.108, "HSE06": 0.123, "PBEsol": 0.089}, {"member": "Zr on a site of Si, neutral", "note": "The guest or a neighbour lies off its site at the reference, and some sites have another form or direction, which feels its images differently. In five such cases, our DFT code's r²SCAN energies in a cell with twice the sites differed by 0.01 to 0.04 eV (2 to 28%) at the main site, and by up to 0.09 eV at others.", "r2SCAN": 0.527, "HSE06": 0.514, "PBEsol": 0.577}, {"member": "In on a site of Si, at a charge of −1", "r2SCAN": 0.026, "HSE06": 0.025, "PBEsol": 0.022}, {"member": "Sn on a site of Si, neutral", "r2SCAN": 0.011, "HSE06": 0.01, "PBEsol": 0.009}, {"member": "Sb on a site of Si, at a charge of +1", "r2SCAN": -0.007, "HSE06": -0.007, "PBEsol": -0.008}, {"member": "Te on a site of Si, neutral", "r2SCAN": 0.062, "HSE06": 0.09, "PBEsol": 0.035}, {"member": "Hf on a site of Si, neutral", "note": "The lowest form found isn't the same at every site, so a lower one may have been missed at some. The guest or a neighbour lies off its site at the reference, and some sites have another form or direction, which feels its images differently. In five such cases, our DFT code's r²SCAN energies in a cell with twice the sites differed by 0.01 to 0.04 eV (2 to 28%) at the main site, and by up to 0.09 eV at others.", "r2SCAN": 0.322, "HSE06": 0.236, "PBEsol": 0.626}, {"member": "Tl on a site of Si, at a charge of −1", "r2SCAN": 0.016, "HSE06": 0.015, "PBEsol": 0.012}, {"member": "Pb on a site of Si, neutral", "r2SCAN": 0.006, "HSE06": 0.004, "PBEsol": 0.003}, {"member": "Bi on a site of Si, at a charge of +1", "r2SCAN": -0.012, "HSE06": -0.013, "PBEsol": -0.015}], "agreement": {"margin": 0.01, "all methods": {"on_each_member's_sign": {"agree": 16, "disagree": 0, "too_close_to_tell": 5}, "on_each_pair's_order": {"agree": 174, "disagree": 3, "too_close_to_tell": 33}}, "HSE06 against r2SCAN": {"on_each_member's_sign": {"agree": 16, "disagree": 0, "too_close_to_tell": 5}, "on_each_pair's_order": {"agree": 178, "disagree": 2, "too_close_to_tell": 30}, "mean_difference": -0.00429, "mean_absolute_difference_as_percent_of_the_mean_size": 14.4, "mean_absolute_difference_in_changes_between_members_as_percent_of_their_mean_size": 16.0}, "PBEsol against r2SCAN": {"on_each_member's_sign": {"agree": 16, "disagree": 0, "too_close_to_tell": 5}, "on_each_pair's_order": {"agree": 181, "disagree": 1, "too_close_to_tell": 28}, "mean_difference": 0.0125, "mean_absolute_difference_as_percent_of_the_mean_size": 28.9, "mean_absolute_difference_in_changes_between_members_as_percent_of_their_mean_size": 34.4}}}, {"quantity": "the segregation energy on the next site, 2.0 Å from the fault's middle, in eV", "methods_and_checks": ["Each energy is against a site far from the fault, and is negative where the fault binds the guest. r²SCAN relaxed a member in VASP 6.6.1, with plane waves and PAW, and any other functional is a single point on that structure, scaled to its own volume but for HSE06, which had one k-point and adds r²SCAN's change from that to its mesh. No segregation energy has been checked against a measurement. Any checks and tests that are quoted were made in another program, our DFT code, on like cells. On 33 cases in semiconductors, the two programs' segregation energies differed on average by 0.005 eV (2%) in r²SCAN and 0.004 (2%) in HSE06, and at most by 0.04 of 1.5 eV."], "members": [{"member": "B on a site of Si, at a charge of −1", "r2SCAN": -0.049, "HSE06": -0.041, "PBEsol": -0.043}, {"member": "C on a site of Si, neutral", "r2SCAN": -0.055, "HSE06": -0.045, "PBEsol": -0.042}, {"member": "N on a site of Si, at a charge of +1", "r2SCAN": -0.028, "HSE06": -0.018, "PBEsol": -0.013}, {"member": "O on a site of Si, neutral", "r2SCAN": 0.009, "HSE06": 0.0, "PBEsol": 0.021}, {"member": "Al on a site of Si, at a charge of −1", "r2SCAN": 0.031, "HSE06": 0.031, "PBEsol": 0.029}, {"member": "S on a site of Si, neutral", "r2SCAN": -0.015, "HSE06": -0.008, "PBEsol": -0.017}, {"member": "Sc on a site of Si, at a charge of −1", "note": "The lowest form found isn't the same at every site, so a lower one may have been missed at some. Every method takes the structures that r²SCAN prefers. At one or more sites, HSE06 probably prefers another form, so from its own lowest structures its energies would differ.", "r2SCAN": 0.043, "HSE06": 0.135, "PBEsol": -0.202}, {"member": "Ti on a site of Si, neutral", "r2SCAN": 0.08, "HSE06": 0.074, "PBEsol": 0.086}, {"member": "Ga on a site of Si, at a charge of −1", "r2SCAN": 0.027, "HSE06": 0.031, "PBEsol": 0.025}, {"member": "Ge on a site of Si, neutral", "r2SCAN": 0.015, "HSE06": 0.014, "PBEsol": 0.013}, {"member": "As on a site of Si, at a charge of +1", "r2SCAN": 0.011, "HSE06": 0.007, "PBEsol": 0.01}, {"member": "Se on a site of Si, neutral", "r2SCAN": -0.012, "HSE06": -0.007, "PBEsol": -0.017}, {"member": "Zr on a site of Si, neutral", "note": "The guest or a neighbour lies off its site at the reference, and some sites have another form or direction, which feels its images differently. In five such cases, our DFT code's r²SCAN energies in a cell with twice the sites differed by 0.01 to 0.04 eV (2 to 28%) at the main site, and by up to 0.09 eV at others.", "r2SCAN": -0.017, "HSE06": -0.013, "PBEsol": -0.022}, {"member": "In on a site of Si, at a charge of −1", "r2SCAN": 0.067, "HSE06": 0.066, "PBEsol": 0.06}, {"member": "Sn on a site of Si, neutral", "r2SCAN": 0.051, "HSE06": 0.047, "PBEsol": 0.045}, {"member": "Sb on a site of Si, at a charge of +1", "r2SCAN": 0.041, "HSE06": 0.033, "PBEsol": 0.034}, {"member": "Te on a site of Si, neutral", "r2SCAN": -0.031, "HSE06": -0.022, "PBEsol": -0.038}, {"member": "Hf on a site of Si, neutral", "note": "The lowest form found isn't the same at every site, so a lower one may have been missed at some. The guest or a neighbour lies off its site at the reference, and some sites have another form or direction, which feels its images differently. In five such cases, our DFT code's r²SCAN energies in a cell with twice the sites differed by 0.01 to 0.04 eV (2 to 28%) at the main site, and by up to 0.09 eV at others.", "r2SCAN": -0.03, "HSE06": -0.025, "PBEsol": -0.034}, {"member": "Tl on a site of Si, at a charge of −1", "r2SCAN": 0.079, "HSE06": 0.076, "PBEsol": 0.071}, {"member": "Pb on a site of Si, neutral", "r2SCAN": 0.069, "HSE06": 0.063, "PBEsol": 0.061}, {"member": "Bi on a site of Si, at a charge of +1", "r2SCAN": 0.062, "HSE06": 0.053, "PBEsol": 0.053}], "agreement": {"margin": 0.01, "all methods": {"on_each_member's_sign": {"agree": 16, "disagree": 1, "too_close_to_tell": 4}, "on_each_pair's_order": {"agree": 156, "disagree": 20, "too_close_to_tell": 34}}, "HSE06 against r2SCAN": {"on_each_member's_sign": {"agree": 17, "disagree": 0, "too_close_to_tell": 4}, "on_each_pair's_order": {"agree": 176, "disagree": 5, "too_close_to_tell": 29}, "mean_difference": 0.0049, "mean_absolute_difference_as_percent_of_the_mean_size": 24.9, "mean_absolute_difference_in_changes_between_members_as_percent_of_their_mean_size": 30.9}, "PBEsol against r2SCAN": {"on_each_member's_sign": {"agree": 18, "disagree": 1, "too_close_to_tell": 2}, "on_each_pair's_order": {"agree": 166, "disagree": 13, "too_close_to_tell": 31}, "mean_difference": -0.0128, "mean_absolute_difference_as_percent_of_the_mean_size": 45.3, "mean_absolute_difference_in_changes_between_members_as_percent_of_their_mean_size": 60.3}}}]}